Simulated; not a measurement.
{"series": "Ti clusters on θ-TaN(0001), with a full layer of NH in the places of the next N", "what_changes": "the number of atoms", "about": "These values are gathered from the members' own records, and the series may have further members that aren't given here. A pair of members is compared in the methods that have both. The methods disagree on it if two put it in opposite orders, each by more than any stated margin, and it's otherwise too close to tell if one is within that margin. Signs are counted likewise. A percentage is null where the mean size is within the margin. Agreement between methods doesn't show that they're right.", "quantities": [{"quantity": "energy per atom over the bulk metal, in eV", "methods_and_checks": ["Slab DFT in our DFT code, on the lowest flat and heaped clusters that a search with learned potentials and DFT found. Each semilocal method relaxed those, and any hybrid's or VASP's values are single points. A positive binding is a gain. One that breaks or much stretches a bond of the slab counts as reacted, and is used only where no other was found, or where most clusters react. A cluster is heaped if an atom sits on top of others, or stands over 1.2 Å above one and clearly further from the slab, so an upright one counts. Any other is called flat, and can be tilted, puckered or even three-dimensional. Either may be a saddle. This method missed our own marks against measurements. In r²SCAN+rVV10, dimers' binding on metals had a median error of 47% (0.09 eV; always guessing the measured median gives 34%), too strong in 6 of 14, with the right sign in 10 of 11 changes over 0.1 eV. Lone atoms' binding, nearly all on metals, had a median error of 26% (0.53 eV; always guessing the measured median gives 15%), too strong in 21 of 26, with the right sign in 48 of 62 changes over 0.1 eV. Whether the flat cluster of six is the lower gave the observed wetting in 50 of 59 pairs, and wrongly said 'wets' in 9 and 'does not wet' in 0, while guessing that metals alone are wetted gets 50. No nitride, silica or passivated face was among these. The search can miss a form's lowest cluster, and the slab, its mesh or a sheet's cell can be too small. A search of twice the effort from another seed, on 25 random pairs whose surface mostly stays intact, ended over 0.1 eV lower for 8 of 129 structures and as much higher for 1 (by at most 1.2 eV, or 11% of that one's binding against free atoms). It found 6 forms that the first hadn't, and missed 3. With a denser mesh (and a metal one layer thicker) or a wider sheet, the binding per atom of 12 clusters of four against free atoms moved by at most 0.09 eV (2%). Heaped less flat moved by at most 0.11 eV (10% of its mean size), but for one case whose new search missed the lowest heap, by 2.0 eV."], "members": [{"member": "2 atoms", "note": "The surface reacts, and a lower structure may well have been missed.", "PBEsol": -1.47, "r²SCAN+rVV10": -1.73, "RPBE": -1.33}, {"member": "3 atoms", "note": "The surface reacts, and a lower structure may well have been missed.", "PBEsol": -1.63, "r²SCAN+rVV10": -1.94, "RPBE": -1.54}], "agreement": {"margin": 0.04, "all methods": {"on_each_member's_sign": {"agree": 2, "disagree": 0}, "on_each_pair's_order": {"agree": 1, "disagree": 0}}, "r²SCAN+rVV10 against PBEsol": {"on_each_member's_sign": {"agree": 2, "disagree": 0}, "on_each_pair's_order": {"agree": 1, "disagree": 0}, "mean_difference": -0.285, "mean_absolute_difference_as_percent_of_the_mean_size": 18.4, "mean_absolute_difference_in_changes_between_members_as_percent_of_their_mean_size": 31.3}, "RPBE against PBEsol": {"on_each_member's_sign": {"agree": 2, "disagree": 0}, "on_each_pair's_order": {"agree": 1, "disagree": 0}, "mean_difference": 0.115, "mean_absolute_difference_as_percent_of_the_mean_size": 7.4, "mean_absolute_difference_in_changes_between_members_as_percent_of_their_mean_size": 31.3}}}]}